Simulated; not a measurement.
{"formula": "Fr3Na(O2)4", "space_group": "I-42m", "property": "orbital make-up of the electronic states", "method": {"name": "r²SCAN, with Löwdin's projections of the states", "program": "our DFT code", "known_error": "In our tests on 61 crystals, our DFT code and VASP agreed within 0.05 eV on a centre and 1 point on a share nine times in ten, but another choice of orbitals often changes a share by 10 to 60% of itself, and typically moves a centre by 0.1 eV, or by 0.3 for an early metal's d and 0.7 for a metal's p."}, "notes": ["Our DFT code projects the states on free atoms' orbitals, made orthogonal by Löwdin's method, and our own script averages over energy, so counts and shares are approximate.", "A shell's centre is the mean energy of the middle 80% of its filled states, over all its element's atoms, and its marks are the means around their 10% and 90% points. Its count includes its share of the bonds, so a formally empty shell has one too.", "What a shell has below the lowest energy that is counted, as in the 2s bands of N, O and F, is left out, so its count can be short.", "Energies are from the valence-band top, and states are counted down to −12 eV. A shell may have gaps between its marks, so its centre is a mean and needn't be a level. Weight in a distant band can pull a mark far out, and the centre too.", "The shares of the highest filled and the lowest empty state are means over any states that are degenerate with them. Those within 0.3 eV can differ, since a flatter band nearby can outweigh that state.", "The rest of the states lies in shells that aren't named, such as most elements' outer s, or in no orbital, as between the atoms. Most metals' empty p shells aren't projected on, so their neighbours' counts and shares take in part of that weight.", "The values leave out spin–orbit coupling.", "The remaining notes are on the crystal's structure and ground state.", "Nearly all the compounds of Fr from which the hull is built are copies of like elements' compounds, so a missing competing phase is likelier than usual.", "Where the moments lie on non-metals, the gap in r²SCAN can be far narrower than a hybrid functional's.", "r²SCAN can choose the wrong magnetic order, or give one to a crystal that really has none."], "caution": "The crystal's structure or ground state is in some doubt; see the notes after the results.", "structure": {"cell": {"a": 8.034, "c": 8.435}, "sites": [["Fr", "2a", 0, 0, 0], ["Fr", "4d", 0, 0.5, 0.25], ["Na", "2b", 0, 0, 0.5], ["O", "8i", 0.1485, 0.1485, 0.3142], ["O", "8i", 0.2287, 0.2287, 0.4299]], "relaxed_in": "r²SCAN", "starting_structure": "a guess, made by putting other elements into another crystal's structure, with its cell estimated from like compounds, by learned potentials and a fit to DFT's volumes"}, "values": {"filled_shells": {"O 2p": {"electrons_per_atom": 4.3, "centre_eV": -4.29, "lower_mark_eV": -7.3, "upper_mark_eV": -0.2}}, "shares_within_0.3_eV_of_the_valence_band_top_percent": {"O 2p": 96, "the rest": 4}, "shares_within_0.3_eV_of_the_conduction_band_bottom_percent": {"O 2p": 96, "the rest": 4}, "shares_of_the_highest_filled_state_percent": {"O 2p": 97, "the rest": 3}, "shares_of_the_lowest_empty_state_percent": {"O 2p": 94, "the rest": 6}}, "ground_state": {"method": "r²SCAN", "program": "our DFT code", "energy_above_hull_meV_per_atom": 42, "magnetic_order": "antiferromagnetic", "kind_of_order_is_decided_in_this_method": false}, "notes_on_the_results": {"notes": ["The remaining notes are on the crystal's structure and ground state.", "Started from a learned potential's guess instead, DFT relaxes the crystal into another form, with space group I4/mmm and 22.48 Å³ per atom, which is 31 meV per atom lower, and which the energy above the hull doesn't count.", "The magnetic order is undecided, since the lowest states are too close to rank with confidence.", "The gap depends on the order: in r²SCAN and on the same k-points, another state, with a net moment of 2.0 μB per formula unit, has a gap that is 0.20 eV narrower."]}, "run_times": {"this_property": ["Our DFT code, r²SCAN single point with density of states (12 atoms, 5×5×5 k-mesh, 10×10×10 k-mesh for the density of states, spin-polarised): 2.0 min on 16 vCPUs (Intel Xeon)."]}}